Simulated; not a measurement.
{"formula": "K3Hg2PtO6", "space_group": "C2/m", "property": "magnetic ground state among collinear orders", "method": {"name": "r²SCAN", "program": "dft", "known_error": "On oxides and halides that come out as metals without a U in our tests, it told rightly whether a magnet has a net moment or is an antiferromagnet in 25 of 44, and gave moments to 32 of 38 that have no magnetic order. Its competing phases and elements may have used any of our builds. Put on one zero, their energies agreed within 0.13 meV per atom in nine of ten, but about one magnetic run in fifty ended in another state."}, "notes": ["The moments are spins alone, and a site's is that within a sphere whose radius is about 0.4 of its atom's shortest bond.", "A label such as O1 counts that element's sites, in the structure's order.", "The values with spin–orbit coupling rest on a further run, with no atom moved and the spins started along c. All the others leave it out.", "Without a U, r²SCAN can turn an insulating oxide or halide with moments into a metal.", "r²SCAN can give a metal moments that are too large, or that the real one lacks, and can choose the wrong order."], "caution": "Some of these results are doubtful; see the notes after them.", "structure": {"cell": {"a": 5.939, "b": 10.406, "c": 6.114, "beta": 107.78}, "sites": [["K", "2a", 0, 0, 0], ["K", "4g", 0, 0.3235, 0], ["Hg", "4h", 0, 0.1626, 0.5], ["Pt", "2d", 0, 0.5, 0.5], ["O", "4i", 0.2887, 0, 0.7002], ["O", "8j", 0.2071, 0.3606, 0.6808]], "relaxed_in": "r²SCAN", "starting_structure": "a guess, made by putting other elements into a known structure and scaling its cell"}, "values": {"magnetic_order": "ferromagnetic", "kind_of_order_is_decided_in_this_method": false, "net_moment_μB_per_formula_unit": 1.0, "magnetisation_T": 0.065, "site_moments_μB": {"Pt": 0.27, "O1": 0.09, "O2": 0.1}, "spin_polarisation_at_fermi_level_percent": -98, "whole_band_gap_of_the_insulating_spin_eV": 1.66, "with_spin_orbit": {"sizes_of_spin_moments_μB": {"Pt": 0.21}, "net_spin_moment_μB_per_formula_unit": 0.81}, "without_it_on_the_same_k_points": {"sizes_of_spin_moments_μB": {"Pt": 0.27}, "net_spin_moment_μB_per_formula_unit": 1.0}, "list_of_orders": [{"order": "spins opposed in none of the Pt–Pt pairs at 5.99 Å and all at 6.11 Å", "energy_meV_per_magnetic_atom": -0.1}, {"order": "parallel spins", "energy_meV_per_magnetic_atom": 0}, {"order": "spins opposed in all of the Pt–Pt pairs at 5.99 Å and all at 6.11 Å (0.2 μB on Pt)", "energy_meV_per_magnetic_atom": 29}, {"order": "spins opposed in all of the Pt–Pt pairs at 5.99 Å and none at 6.11 Å (0.2 μB on Pt)", "energy_meV_per_magnetic_atom": 35}]}, "ground_state": {"method": "r²SCAN", "program": "dft", "energy_above_hull_meV_per_atom": 45}, "notes_on_the_results": {"notes": ["By their coarse meshes of k-points, the list's energies can be several meV off.", "The polarisation is averaged over about 0.1 eV, and is negative since it favours the minority spin.", "The magnetic order is undecided, since the lowest states are too close to rank with confidence. One of them has opposed spins and no net moment, and the values are for another.", "This is the lowest state found from eight collinear starts. The list's distances and energies, per Pt, are from rougher runs with fewer k-points, on the structure relaxed from parallel spins. With the full k-points, and relaxed only where that promised a gain, the best other state lies 0.5 meV per Pt higher. The list leaves out the state without moments, which lies at +58.", "The ground state's Fermi level lies about 0.3 eV below a gap of about 1.2 eV, with 1 hole between them for every 12 atoms. It is a half-metal, with its gap in the majority spin.", "Spin–orbit coupling takes the ground state's density of states at the Fermi level from 0.38 to 0.49 per eV per atom."]}}